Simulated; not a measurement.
{"material": "P-3m1 GeSb₄Te₇(0001) on Fd-3m La₂Hf₂O₇(110)", "family": "junctions of semiconductors and insulators", "design": {"substrate": "La2Hf2O7", "film": "GeSb4Te7", "fit": 1}, "method": "Our DFT code. r²SCAN+rVV10 with PAW at 480 eV and a dipole correction, on two stoichiometric slabs that meet at one interface, in vacuum. A metal's slab is about 12 Å thick, and another's about 18 to 22 Å, or less in the densest crystals. The learned potential PET-MAD, with D3, thins the strained film, relaxes each slab's far face, and searches the placings of a few stored endings. It moves a magnetic metal, and some other magnets, only as a whole, and those thin as a usual metal does. For up to three pairs of endings, DFT then relaxes up to 6 Å on each side of the interface, with the rest of the film rigid, and the same atoms of each slab alone. The values are those of the pair with the highest work of separation less the cost of its two cuts, which is the potential's less what the bare slabs gain in DFT. Band edges are the unstrained bulk crystals' in HSE06, plus spin–orbit shifts from r²SCAN in VASP where an element is as heavy as Cu (in a magnet, only with Se, Br, Te or I). They are lined up by the atoms' potentials in each slab's middle, and followed to the interface along any field there. Where a metal's carriers enter r²SCAN's own bands, they are read just behind the relaxed atoms. The crystals were relaxed once beforehand in VASP's r²SCAN+rVV10, and PET-MAD ranked their faces.", "check_against_measurements": {"summary": "The valence offsets were compared with published measurements on 103 pairs, whatever face was measured, and the conduction offsets on 40, many of them derived from measured gaps. They were 0.91 and 0.93 eV off (root mean square). Half of the valence offsets were within 0.38 eV, but 19 missed by over 1 eV, and the worst by 3.9 eV. Sorted afterwards, those with a face that is said to be made neutral by a partly filled plane, or with a warning of a field, did no better than predicting no change, and those with a gap of over 6 eV were about 1.2 eV off. The work and the dipole are unchecked. About a fifth of the library was added after this comparison: most of its magnets, ordered alloys and semimetals, every crystal of over 24 atoms, and those with Pr, Nd or a noble gas.", "properties": {"valence offset": {"bar": "missed, with a mean error in a change of 0.92 eV, against a bar of 0.35 and 1.76 for predicting no change", "least_change_taken_as_resolved": "0.95 eV"}, "conduction offset": {"bar": "missed, with a mean error in a change of 0.70 eV, against a bar of 0.35 and 1.42 for predicting no change", "least_change_taken_as_resolved": "0.95 eV"}}}, "known_limit": "Our DFT code often warns that a k-mesh, which is shifted off Γ, lacks the crystal's symmetry. For 107 bulk crystals with that warning, the HSE06 gaps were within 0.1 eV of VASP's. Its effect on the slabs is untested.", "no_result": "The band edges of bulk GeSb₄Te₇ couldn't be calculated, so no DFT was run on the interface. The electrons did not reach self-consistency.", "run_times": ["structure search with the learned potential PET-MAD and D3 (340 atoms): 1,171 s on 16 vCPUs (AMD EPYC).", "r²SCAN+rVV10 potentials and edges of a bulk crystal in our DFT code, 2 runs (12 to 22 atoms): 9 to 17 s each on 16 vCPUs (AMD EPYC).", "HSE06 band edges of a bulk crystal in our DFT code (22 atoms): 20 s on 60 vCPUs (AMD EPYC).", "HSE06 band edges of a bulk crystal in our DFT code (12 atoms): 36 s on 16 vCPUs (AMD EPYC)."]}